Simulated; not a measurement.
{"material": "P6₃/mcm Zr₅Ge₃(0001) on P-3m1 SrMg₂Sb₂(0001)", "family": "metals on semiconductors and insulators", "design": {"substrate": "SrMg2Sb2", "film": "Zr5Ge3", "fit": 1}, "method": "One abrupt interface between two stoichiometric slabs in vacuum, at 0 K, with the film strained to the substrate. Indices are on the axes of each space group's standard setting. Each crystal was relaxed beforehand in r²SCAN+rVV10 in VASP. The learned potential PET-MAD ranked its faces and endings, and with D3 chose the arrangement, and but for magnetic metals and some other magnets set the film's thinning and inner displacements and each slab's far face, which DFT holds as they are. r²SCAN+rVV10 in our DFT code (PAW, 480 eV, dipole correction) relaxed up to 6 Å on each side of the interface, and the same atoms of each slab alone, for up to three pairs of endings. The values are those of the pair with the highest work of separation less the cost of its two cuts, which is the potential's less what the bare slabs gain in DFT. Band edges are those of the unstrained bulk crystals in HSE06, plus any spin–orbit shift from r²SCAN in VASP, lined up by the atoms' potentials in each slab's middle, and followed to the interface along any field there.", "check_against_measurements": {"summary": "The barriers were compared with published measurements on 249 pairs, whatever face was measured and with a pair's two barriers related by its measured gap, and were 0.45 eV off for electrons and 0.53 for holes (root mean square), with the largest misses on wide gaps. Their differences between two substrates under one metal beat predicting none, though for electrons only narrowly without the gaps of over 5 eV, but those between two metals on one substrate didn't: they were 0.44 eV off against 0.38, though 70% of those measured at 0.2 eV or more had the right sign. The works were compared with those of 62 pairs, mostly from liquid drops on ceramics or glass and then raised by 28% (the median by which the solid metals' calculated surface energies exceed their liquids' measured surface tensions), and were 0.76 J/m² too high on average, most of all on nitrides, SiC and diamond, and their differences were worse than predicting none (1.04 against 0.54 J/m²). The dipole is unchecked. Where two metals' barriers were calculated to differ by 0.65 eV or more, the measured difference was typically a third of that, so a ranking of metals is the calculation's, and may not hold in real contacts. The 25 electron barriers that were calculated at 0.6 eV or less, with 1.5 eV or more for holes, were 0.5 eV too low on average. About a fifth of the library was added after this comparison: most of its magnets, ordered alloys and semimetals, every crystal of over 24 atoms, and those with Pr, Nd or a noble gas. Eleven electron barriers with those metals, seven of them Cr's, were then 0.77 eV off, or 0.43 without Cr on BN, which was 2.2 eV too low. Three more were stopped unfinished.", "properties": {"electron barrier": {"bar": "missed, with an error in a change of substrate of 0.63 eV, against a bar of 0.40 and 1.31 for predicting no change", "least_change_taken_as_resolved": "0.65 eV"}, "hole barrier": {"bar": "missed, with an error in a change of substrate of 0.80 eV, against a bar of 0.40 and 1.71 for predicting no change", "least_change_taken_as_resolved": "0.8 eV"}}, "failed": {"a barrier's change between two metals on one substrate": "an error of 0.44 eV, against a bar of 0.40 and 0.38 for predicting no change", "work of separation": "an error in a change of 1.04 J/m², against a bar of 0.45 and 0.54 for predicting no change"}}, "known_limit": "Against measurements of liquid metals on crystals with a gap, this method's works of separation did worse than predicting no change. They are those of ideal, clean faces, and can be many times the measured ones, above all on diamond, SiC and nitrides.", "warnings": ["Nothing tests how far the two crystals would react in time, or whether this interface could be grown. Other faces, endings or oxygen contents can give very different values."], "substrate": {"formula": "SrMg2Sb2", "space_group": "P-3m1", "lattice_lengths_A": [4.714, 4.714, 7.824], "face": "(0001)", "cells_in_the_ending": 1, "outer_planes_before_relaxing": "Mg, Sb at 0.9 Å, Sr at 2.9 Å", "on_the_relaxed_bare_face": "each element's outermost atom lies at a depth of 0.0 Å for Mg, 0.6 Å for Sb and 2.7 Å for Sr", "hse06_gap_eV": 1.29, "r2scan_rvv10_gap_without_spin_orbit_coupling_eV": 1.3, "spin_orbit_coupling_included": true, "bare_ionisation_energy_eV": 4.08, "bare_electron_affinity_eV": 2.78}, "film": {"formula": "Zr5Ge3", "space_group": "P6_3/mcm", "lattice_lengths_A": [8.062, 8.062, 5.594], "face": "(0001)", "cells_in_the_ending": 1, "outer_planes_before_relaxing": "Zr₂, Zr₃Ge₃ at 1.4 Å, Zr₂ at 2.8 Å", "on_the_relaxed_bare_face": "each element's outermost atom lies at a depth of 0.0 Å for Zr and 1.2 Å for Ge", "note": "The lattice lengths are the unstrained crystal's, and the bare levels the strained film's.", "bare_work_function_eV": 3.01}, "fit": "1 cell of Zr₅Ge₃(0001) on 3 of SrMg₂Sb₂(0001), with [11-20] along [1-100], in 57.7 Å² and 85 atoms; the film is strained by +1.3% and +1.3% in the plane and −0.5% along its normal", "values": {"electron_barrier_eV": 0.09, "hole_barrier_eV": 1.2, "work_of_separation_J_per_m2": 2.39, "shortest_distance_across_A": 2.66, "interface_dipole_eV": 0.14}, "standard_errors": {}, "definitions": {"electron_barrier_eV": "The substrate's conduction edge less the Fermi level.", "hole_barrier_eV": "The Fermi level less the substrate's valence edge.", "work_of_separation_J_per_m2": "The energy to part the interface into two relaxed slabs, with the film still strained.", "shortest_distance_across_A": "The shortest distance between an atom of the substrate and one of the film.", "interface_dipole_eV": "How far joining raises the film's levels against the substrate's, from where a common vacuum level puts them."}, "search": ["the learned potential PET-MAD, with D3's dispersion, relaxed 48 placings of 3 pairs of endings, and has a work of separation of 2.40 J/m² for this one", "SrMg₂Sb₂ ends, before relaxing and in one cell of its face, in Mg, Sb at 0.9 Å, Sr at 2.9 Å", "Zr₅Ge₃ ends, before relaxing and in one cell of its face, in Zr₂, Zr₃Ge₃ at 1.4 Å, Zr₂ at 2.8 Å"], "other_endings": ["in the same DFT with Zr₅Ge₃ ending in Zr, Zr₃Ge₃ at 1.4 Å, Zr₂ at 2.8 Å (the cut goes through a plane of Zr₂, and leaves it partly filled, with Zr), which ranks 0.39 J/m² behind: electron barrier 0.26 eV, hole barrier 1.03 eV, dipole +0.10 eV and work of separation 2.01 J/m², with a bare work function of 3.15 eV for Zr₅Ge₃ and Ge–Mg nearest across (its joined cell's furthest atom, of Mg, moved 0.32 Å)", "in the same DFT with Zr₅Ge₃ ending in Zr₃Ge₃, Zr₂ at 1.4 Å, Zr₃Ge₃ at 2.8 Å, which ranks 0.60 J/m² behind: electron barrier 1.08 eV, hole barrier 0.22 eV, dipole +0.21 eV and work of separation 1.77 J/m², with a bare work function of 4.07 eV for Zr₅Ge₃ and Zr–Sb nearest across (its joined cell's furthest atom, of Mg, moved 0.28 Å)"], "bonding": "shortest distance across 2.66 Å (Ge–Mg, the film's atom first); contacts within 1.17 times their covalent radii and 0.7 Å of both atoms' shortest: Ge–Mg 5.2 per nm² at 2.66–2.67 Å, Zr–Sb 15.6 per nm² at 3.11–3.42 Å, Zr–Mg 20.8 per nm² at 3.16–3.26 Å", "structure": {"cell_A": [[0.0, 8.164, 0.0], [-7.07, -4.082, 0.0], [0.0, 0.0, 48.0]], "symbols": "Mg Sb Sr Sb Mg Mg Sb Sr Sb Mg Mg Sb Sr Sb Mg Mg Sb Sr Sb Mg Mg Sb Sr Sb Mg Mg Sb Sr Sb Mg Mg Sb Sr Sb Mg Mg Sb Sr Sb Mg Mg Sb Sr Sb Mg Zr Zr Zr Ge Ge Ge Zr Zr Zr Zr Zr Ge Ge Ge Zr Zr Zr Zr Zr Ge Ge Ge Zr Zr Zr Zr Zr Ge Ge Ge Zr Zr Zr Zr Zr Ge Ge Ge Zr Zr", "substrate_atoms": 45, "positions_from_the_learned_potential_A": [[-2.36, 1.36, 6.67], [-4.72, 2.72, 7.23], [-4.71, 0.0, 9.33], [-2.36, 1.36, 11.32], [-4.71, 2.72, 12.22], [-2.36, 1.36, 14.22], [-4.71, 2.72, 15.12], [-4.71, 0.0, 17.13], [-2.36, 1.36, 19.15], [-4.71, 2.72, 20.05], [-2.36, 1.36, 22.05], [-4.71, 2.72, 22.95], [-4.72, -0.0, 24.9], [-2.63, 1.51, 27.03], [-5.4, 3.11, 27.93], [-4.72, -2.72, 6.67], [-0.0, 2.72, 7.23], [-7.07, -4.08, 9.33], [-4.71, -2.72, 11.32], [-0.0, 2.72, 12.22], [-4.71, -2.72, 14.22], [-0.0, 2.72, 15.12], [0.0, 0.0, 17.13], [-4.71, -2.72, 19.15], [-0.0, 2.72, 20.05], [-4.71, -2.72, 22.05], [-0.0, 2.72, 22.95], [-0.0, -0.0, 24.82], [-4.46, -2.58, 27.03], [-0.01, 1.93, 27.93], [-0.0, 5.45, 6.67], [-2.36, -1.36, 7.23], [-2.35, 4.08, 9.33], [-7.07, 1.36, 11.32], [-2.36, 6.8, 12.22], [-7.07, 1.36, 14.22], [-2.36, 6.8, 15.12], [-2.36, 4.08, 17.13], [-7.07, 1.36, 19.15], [-2.36, 6.8, 20.05], [-7.07, 1.36, 22.05], [-2.36, 6.8, 22.95], [-2.36, 4.08, 24.9], [-0.01, 5.14, 27.03], [-1.72, -0.99, 27.91], [-1.8, 1.03, 41.27], [-0.02, 6.1, 41.27], [-5.31, -3.06, 41.27], [-4.37, 2.5, 41.32], [-0.02, 3.13, 41.33], [-2.74, -1.58, 41.33], [-2.37, 4.08, 40.18], [-4.73, -0.01, 40.18], [-5.31, 3.05, 38.58], [-0.02, 2.05, 38.57], [-1.8, -1.03, 38.58], [-2.78, 1.59, 38.65], [-0.02, 4.97, 38.64], [-4.32, -2.49, 38.64], [-4.73, -0.01, 37.23], [-2.38, 4.07, 37.24], [-1.82, 1.03, 35.83], [-0.02, 6.08, 35.83], [-5.29, -3.05, 35.83], [-4.35, 2.5, 35.83], [-0.02, 3.15, 35.83], [-2.75, -1.58, 35.83], [-2.37, 4.08, 34.44], [-4.73, -0.01, 34.44], [-5.28, 3.04, 33.03], [-0.02, 2.08, 33.04], [-1.82, -1.05, 33.03], [-2.75, 1.57, 33.04], [-0.02, 5.0, 33.04], [-4.36, -2.51, 33.04], [-4.73, -0.0, 31.64], [-2.37, 4.08, 31.64], [-1.83, 1.04, 30.34], [-0.02, 6.07, 30.34], [-5.27, -3.04, 30.34], [-4.31, 2.48, 30.32], [-0.01, 3.2, 30.32], [-2.79, -1.61, 30.31], [-2.37, 4.07, 28.79], [-4.73, -0.0, 28.79]], "relaxed_positions_A": [[-2.36, 1.36, 6.67], [-4.72, 2.72, 7.23], [-4.71, 0.0, 9.33], [-2.36, 1.36, 11.32], [-4.71, 2.72, 12.22], [-2.36, 1.36, 14.22], [-4.71, 2.72, 15.12], [-4.71, 0.0, 17.13], [-2.36, 1.36, 19.15], [-4.71, 2.72, 20.05], [-2.36, 1.36, 22.05], [-4.71, 2.72, 22.95], [-4.72, 0.0, 24.96], [-2.62, 1.51, 27.06], [-5.34, 3.07, 27.95], [-4.72, -2.72, 6.67], [-0.0, 2.72, 7.23], [-7.07, -4.08, 9.33], [-4.71, -2.72, 11.32], [0.0, 2.72, 12.22], [-4.71, -2.72, 14.22], [0.0, 2.72, 15.12], [0.0, 0.0, 17.13], [-4.71, -2.72, 19.15], [0.0, 2.72, 20.05], [-4.71, -2.72, 22.05], [0.0, 2.72, 22.95], [-0.0, -0.0, 24.88], [-4.46, -2.58, 27.06], [-0.01, 2.02, 27.93], [-0.0, 5.45, 6.67], [-2.36, -1.36, 7.23], [-2.35, 4.08, 9.33], [-7.07, 1.36, 11.32], [-2.36, 6.8, 12.22], [-7.07, 1.36, 14.22], [-2.36, 6.8, 15.12], [-2.36, 4.08, 17.13], [-7.07, 1.36, 19.15], [-2.36, 6.8, 20.05], [-7.07, 1.36, 22.05], [-2.36, 6.8, 22.95], [-2.36, 4.08, 24.96], [-0.01, 5.14, 27.06], [-1.77, -1.02, 27.92], [-1.79, 1.03, 41.29], [-0.01, 6.1, 41.28], [-5.3, -3.06, 41.28], [-4.36, 2.5, 41.34], [-0.01, 3.13, 41.34], [-2.73, -1.58, 41.34], [-2.36, 4.08, 40.19], [-4.72, -0.01, 40.19], [-5.3, 3.05, 38.59], [-0.01, 2.05, 38.59], [-1.79, -1.03, 38.59], [-2.77, 1.59, 38.66], [-0.01, 4.97, 38.66], [-4.32, -2.49, 38.66], [-4.72, -0.01, 37.25], [-2.37, 4.07, 37.25], [-1.81, 1.03, 35.85], [-0.01, 6.08, 35.85], [-5.28, -3.05, 35.85], [-4.34, 2.5, 35.85], [-0.01, 3.15, 35.85], [-2.74, -1.58, 35.85], [-2.36, 4.08, 34.46], [-4.72, -0.01, 34.45], [-5.3, 3.05, 33.04], [-0.01, 2.08, 33.03], [-1.81, -1.05, 33.03], [-2.77, 1.59, 33.06], [-0.01, 4.99, 33.07], [-4.34, -2.51, 33.07], [-4.73, -0.02, 31.65], [-2.36, 4.09, 31.65], [-1.82, 1.04, 30.35], [-0.01, 6.04, 30.34], [-5.25, -3.02, 30.35], [-4.3, 2.47, 30.34], [-0.02, 3.19, 30.32], [-2.78, -1.59, 30.32], [-2.38, 4.08, 28.82], [-4.73, 0.01, 28.82]], "largest_force_eV_per_A": 0.013}, "run_times": ["structure search with the learned potential PET-MAD and D3 (85 atoms): 149 s on 16 vCPUs (AMD EPYC).", "r²SCAN+rVV10 potentials and edges of a bulk crystal in our DFT code (5 atoms): 6 s on 16 vCPUs (AMD EPYC).", "HSE06 band edges of a bulk crystal in our DFT code (5 atoms): 12 s on 16 vCPUs (AMD EPYC).", "r²SCAN+rVV10 relaxation of a slab in our DFT code, 7 runs (40 to 85 atoms): 48 to 374 s each on 16 vCPUs (AMD EPYC, Intel Xeon).", "r²SCAN+rVV10 single point of a slab in our DFT code, 7 runs (40 to 85 atoms): 57 to 409 s each on 16 vCPUs (AMD EPYC, Intel Xeon)."]}